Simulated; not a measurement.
{"formula": "Ce3AsS5Cl2", "space_group": "Cc", "property": "Bader charges", "method": {"name": "r²SCAN, with Bader's analysis of the density", "program": "our DFT code", "known_error": "In our tests on over 100 crystals, our DFT code's and VASP's mean charges of an element differed by 0.01 e in the median, and by about 0.3 e at most, in perchlorates, where our DFT code's match a calculation with all the electrons."}, "notes": ["Sites are numbered by element in the order of the structure's list, and are given only where an element's atoms differ by 0.05 e or more.", "A Bader charge is not an oxidation state: in a salt it's usually smaller, and in an alloy it also counts how the atoms share the space.", "Our own script averages the atoms' charges, and gives any maximum of the density on a bond between two like atoms of a non-metal or metalloid to those atoms.", "The remaining notes are on the crystal's structure and ground state.", "r²SCAN leaves the 4f electron of trivalent Ce at the Fermi level, which can make an insulator a metal. A partly filled 4f shell has several states in r²SCAN, and a calculation can end in one that is up to 0.1 eV per atom above the lowest.", "r²SCAN can choose the wrong magnetic order, or give one to a crystal that really has none."], "caution": "The crystal's structure or ground state is in some doubt; see the notes after the results.", "structure": {"cell": {"a": 22.076, "b": 7.002, "c": 7.081, "beta": 98.93}, "sites": [["Ce", "4a", 0, 0.2023, 0], ["Ce", "4a", 0.1532, 0.2082, 0.6487], ["Ce", "4a", 0.2996, 0.2116, 0.1354], ["As", "4a", 0.4537, 0.189, 0.9454], ["S", "4a", 0.0308, 0.4237, 0.6663], ["S", "4a", 0.0731, 0.0537, 0.3299], ["S", "4a", 0.2293, 0.0534, 0.3941], ["S", "4a", 0.3864, 0.0509, 0.4735], ["S", "4a", 0.4185, 0.4158, 0.1305], ["Cl", "4a", 0.1606, 0.3893, 0.0167], ["Cl", "4a", 0.2846, 0.398, 0.7681]], "relaxed_in": "r²SCAN", "starting_structure": "a guess, made by putting other elements into another crystal's structure, and relaxing or resizing it with learned potentials"}, "values": {"mean_charges_e": {"Ce": 1.96, "As": 0.81, "S": -1.04, "Cl": -0.75}, "charges_of_unlike_sites_e": {"Ce1": 1.91, "Ce2": 1.99, "Ce3": 1.99, "S1": -0.93, "S2": -1.2, "S3": -1.19, "S4": -0.94, "S5": -0.94}, "mean_basin_volumes_Å3": {"Ce": 19.9, "As": 18.2, "S": 26.9, "Cl": 28.9}}, "ground_state": {"method": "r²SCAN", "program": "our DFT code", "energy_above_hull_meV_per_atom": 0, "magnetic_order": "ferromagnetic", "kind_of_order_is_decided_in_this_method": false}, "notes_on_the_results": {"notes": ["The remaining notes are on the crystal's structure and ground state.", "The magnetic order is undecided, since the runs disagree on how the lowest states rank.", "Beside the open 4f shell of trivalent Ce, the gap in r²SCAN usually opens at the 4f levels, and one of this size was typically a third of HSE06's in our tests."]}, "run_times": {"this_property": ["Our DFT code, r²SCAN single point with Bader charges (22 atoms, 100 k-points, spin-polarised): 27 min on 16 vCPUs (Intel Xeon)."]}}